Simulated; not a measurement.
{"step": "CHCC* → CH* + C2*", "face": "W(110)", "method": "r²SCAN+rVV10 single points in two plane-wave PAW programs, our DFT code and VASP 6.6.1 (at 600 eV, mostly on its GW or hard potentials, with real-space projectors and from a rough start in RPBE), on a saddle and the minima on its two sides, as rev-vdW-DF2 made them from a learned potential's path. They share the slab of 64 atoms, the k-mesh and the smearing. Both values are without spin, so that they can be compared. rev-vdW-DF2 found no moment at the saddle, though r²SCAN may have a lower, magnetic state. The minima needn't be the lowest states of the reactants and products, and a star marks what is adsorbed. This tests the programs, and says nothing of the functional's own error.", "bonded": {"before": "C to 3 W (×3)", "top": "C to 3 W (×3)", "after": "C to 3 W (×3)"}, "top_above_the_minimum_before_it_eV": {"our DFT code": 0.337, "VASP": 0.336, "difference": "0.001 eV, 0.3% of their mean size"}, "top_above_the_minimum_after_it_eV": {"our DFT code": 1.132, "VASP": 1.132, "difference": "0.000 eV, 0.0% of their mean size"}, "run_times": ["r²SCAN+rVV10 single point on a slab in our DFT code, with a search for lower electronic states, 3 runs (68 atoms): 153 to 274 s each on 16 vCPUs (AMD EPYC, Intel Xeon)."]}